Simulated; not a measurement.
{"formula": "HfAuGe2", "space_group": "P4/nmm", "property": "orbital make-up of the electronic states", "method": {"name": "r²SCAN, with Löwdin's projections of the states", "program": "our DFT code", "known_error": "In our tests on 61 crystals, our DFT code and VASP agreed within 0.05 eV on a centre and 1 point on a share nine times in ten, but another choice of orbitals often changes a share by 10 to 60% of itself, and typically moves a centre by 0.1 eV, or by 0.3 for an early metal's d and 0.7 for a metal's p."}, "notes": ["Our DFT code projects the states on free atoms' orbitals, made orthogonal by Löwdin's method, and our own script averages over energy, so counts and shares are approximate.", "A shell's centre is the mean energy of the middle 80% of its filled states, over all its element's atoms, and its marks are the means around their 10% and 90% points. Its count includes its share of the bonds, so a formally empty shell has one too.", "Energies are from the Fermi level, and states are counted down to −12 eV, or −17 for Hf 5d, Ge 4s and Ge 4p. A shell may have gaps between its marks, so its centre is a mean and needn't be a level. Weight in a distant band can pull a mark far out, and the centre too.", "Densities of states are of both spins, and are converged to about 5%, except beside narrow peaks and in dips. Those at the Fermi level are averaged over about 0.1 eV, so beside a steep edge they take in its tail.", "The rest of the states lies in shells that aren't named, such as most elements' outer s, or in no orbital, as between the atoms. Most metals' empty p shells aren't projected on, so their neighbours' counts and shares take in part of that weight.", "These states are calculated without spin–orbit coupling, which would split Au 5d and Hf 5d."], "values": {"filled_shells": {"Hf 5d": {"electrons_per_atom": 3.2, "centre_eV": -2.74, "lower_mark_eV": -8.0, "upper_mark_eV": -0.4}, "Au 5d": {"electrons_per_atom": 9.6, "centre_eV": -5.05, "lower_mark_eV": -6.9, "upper_mark_eV": -2.8}, "Ge 4s": {"electrons_per_atom": 1.4, "centre_eV": -8.64, "lower_mark_eV": -11.3, "upper_mark_eV": -3.4}, "Ge 4p": {"electrons_per_atom": 2.8, "centre_eV": -3.47, "lower_mark_eV": -8.1, "upper_mark_eV": -0.8}}, "states_at_the_fermi_level_per_eV_per_atom": 0.36, "mean_states_per_eV_per_atom_in_ranges_from_the_fermi_level": {"−1.5 to 0 eV": 0.49, "−0.3 to 0 eV": 0.48, "0 to 0.3 eV": 0.31, "0 to 1.5 eV": 0.27}, "shares_at_the_fermi_level_percent": {"Hf 5d": 43, "Ge 4p": 36, "Au 5d": 9, "Ge 4s": 4, "the rest": 8}, "states_at_the_fermi_level_per_eV_per_atom_of_its_element": {"Hf 5d": 0.62, "Au 5d": 0.13, "Ge 4s": 0.027, "Ge 4p": 0.26}}, "structure": {"origin_choice": 2, "cell": {"a": 3.897, "c": 9.391}, "sites": [["Hf", "2c", 0.25, 0.25, 0.2726], ["Au", "2a", 0.75, 0.25, 0], ["Ge", "2b", 0.75, 0.25, 0.5], ["Ge", "2c", 0.25, 0.25, 0.7908]], "relaxed_in": "r²SCAN", "starting_structure": "a guess, made by putting other elements into another crystal's structure, and relaxing or resizing it with learned potentials"}, "ground_state": {"method": "r²SCAN", "program": "our DFT code", "energy_above_hull_meV_per_atom": 92, "magnetic_order": "none"}, "notes_on_the_results": {"notes": ["Within 1.5 eV of the Fermi level the density of states, per eV and atom and averaged over about 0.1 eV, is highest (0.57) at −1.30 eV. Within 1.5 eV of the Fermi level it is lowest (0.15) at +1.00 eV."]}, "run_times": {"this_property": ["Our DFT code, r²SCAN single point with density of states (8 atoms, 324 k-points, 2,023-point k-mesh for the density of states): 13 s on 16 vCPUs (AMD EPYC)."]}}